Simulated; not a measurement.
{"property": "how strain changes a point defect's energies", "host": "bixbyite Y2O3", "formula": "Y2O3", "defect": "Hf on a site of Y", "symbol": "Hf_Y", "method": "Plane-wave PAW DFT, in a supercell of 160 sites with one k-point away from Γ, Gaussian smearing of 0.01 eV and no symmetry, at 0 K and without vibrations, dispersion or spin–orbit coupling. Each charge starts from its own lowest site, structure and spin, which a search of many sites, rebonded shapes and random moves had found in r²SCAN and HSE06, without strain and with an older build. HSE06 relaxed the atoms to 0.005 eV/Å without strain, and to 0.01 at each strain of the series. DD-r²SCAN and r²SCAN each moved the atoms again, without strain. Each method has its own lattice and elastic constants, and its cutoff's middle is 510 eV in HSE06, 570 eV in DD-r²SCAN and 570 eV in r²SCAN. DD-r²SCAN is a dielectric-dependent global hybrid on r²SCAN, whose 26.7% of exact exchange is the inverse of r²SCAN's optical permittivity. Each relaxed cell was searched for lower electronic states, with an open shell's net spin held. A strained one starts from the unstrained structure and magnetic order, so another form may come lower under strain. Dipoles come from the stress less the perfect supercell's, averaged over the defect's own symmetry. Charged formation energies have Kumagai and Oba's correction, with r²SCAN's static permittivity and its slope in the strain. Their dipoles take the band edge's own slope, in place of the program's estimated offset.", "known_error": "Against measurements, and as a share of their mean size, HSE06 missed the volumes of 12 dopants in Si, Ge, GaAs and diamond by 20% on average, the pressure shifts of 16 levels in Si, Ge, GaAs and InP by 19%, and the traceless dipoles of 6 defects in Si and diamond by 26%, with every clear sign right. Most of those levels' shifts are largely the band's own. No other host was checked, and so no oxide or nitride.", "definitions": "Strain and stress are positive in tension. The conventional cell's a lies along x and its b in the plane of x and y, and tensors are listed as xx, yy, zz, yz, xz and xy. The elastic dipole is minus the formation energy's slope in the strain, with the atoms' chemical potentials fixed. The relaxation volume is that energy's slope in the pressure, where 1 Å³ is 6.24 meV/GPa. It's the crystal's change of volume at a fixed number of sites. An atom's listed neighbours are only its nearest, and may leave out bonds that are over about a tenth longer. A charged defect's values depend on where its electrons go, and have the Fermi level tied to the valence band's top unless they name the conduction band. Where a strain splits either edge, dipoles and slopes take its mean, while the series takes the highest valence state and the lowest conduction one. Under biaxial strain the crystal is a film on the named plane with a free face, and under uniaxial stress a bar along the named direction with free sides, both by linear elasticity. Slopes are for the printed orientation under each equivalent plane or direction. The series takes at each sign the one that lowers the energy most, as if the defect could turn. Each charge is oriented and turned by itself, so the difference of two charges' printed slopes needn't be a level's. The values hold only for the printed form and its copies under the host's symmetry. Any form on an unlike site or along an unlike bond wasn't strained, though it can lie close in energy and have slopes of the other sign.", "notes": ["All the methods share a supercell and k-point that needn't have the host's symmetry. Where an unpaired electron has nearly equal orbitals to choose from, that can pick one or turn the dipole."], "host_crystal": {"space_group": "Ia-3", "a_b_c_Å": {"HSE06": [10.587, 10.587, 10.587], "DD-r²SCAN": [10.566, 10.566, 10.566], "r²SCAN": [10.609, 10.609, 10.609]}, "volume_per_atom_Å3": {"HSE06": 14.83, "DD-r²SCAN": 14.75, "r²SCAN": 14.93}, "bulk_modulus_GPa": {"HSE06": 149, "DD-r²SCAN": 156, "r²SCAN": 149}, "elastic_constants_in_HSE06_GPa": {"C11": 226, "C12": 110, "C44": 76}, "band_gap_eV": {"HSE06": 5.69, "DD-r²SCAN": 6.87, "r²SCAN": 4.67}, "gap_under_pressure_meV_per_GPa": {"HSE06": 28.9, "DD-r²SCAN": 29.2, "r²SCAN": 27.2}, "dipole_to_add_per_unit_charge_for_the_conduction_band_in_HSE06_eV": [4.3, 4.3, 4.3, 0.0, 0.0, 0.0]}, "states": [{"charge": 1, "net_spin_μB": 0, "structure_in_HSE06": {"point_group_within_0.1_Å": "2", "in_words": "One Hf has 6 O at 2.09 to 2.19 Å, and lies on a site of Y, which in the perfect crystal has 6 neighbours at a mean 2.28 Å.", "nearest_atoms_Å": ["Hf 0.00 0.00 0.00", "O 1.49 -1.30 0.68", "O 1.06 0.95 -1.54", "O -1.06 -0.95 -1.54", "O -1.49 1.30 0.68", "O 1.20 1.39 1.19", "O -1.20 -1.39 1.19"]}, "Bader_charges_and_volumes_in_HSE06": "Hf +2.72 e and 10.6 Å³; the perfect host's O -1.49 e and 16.2 Å³; the perfect host's Y +2.23 e and 12.8 Å³", "elastic_dipole_eV": {"HSE06": [-7.3, -7.1, -7.5, 0.0, 0.0, -1.3], "DD-r²SCAN": [-7.8, -7.6, -8.1, 0.0, 0.0, -1.3], "r²SCAN": [-7.5, -7.3, -7.8, 0.0, 0.0, -1.2]}, "relaxation_volume_Å3": {"HSE06": -7.8, "DD-r²SCAN": -8.0, "r²SCAN": -8.1}, "relaxation_volume_with_the_Fermi_level_at_the_conduction_band_Å3": {"HSE06": -3.2, "DD-r²SCAN": -3.4, "r²SCAN": -3.8}, "slopes_of_the_formation_energy": {"meV_per_%_of_biaxial_strain": {"(0 0 1)": {"HSE06": 70, "DD-r²SCAN": 73, "r²SCAN": 70}, "(0 1 0)": {"HSE06": 78, "DD-r²SCAN": 83, "r²SCAN": 79}, "(1 0 0)": {"HSE06": 75, "DD-r²SCAN": 80, "r²SCAN": 76}}, "meV_per_%_of_strain_under_uniaxial_stress": {"[1 1 0]": {"HSE06": 44, "DD-r²SCAN": 45, "r²SCAN": 43}, "[1 -1 0]": {"HSE06": 13, "DD-r²SCAN": 14, "r²SCAN": 13}, "[1 0 -1], [1 0 1]": {"HSE06": 31, "DD-r²SCAN": 33, "r²SCAN": 32}, "[0 1 -1], [0 1 1]": {"HSE06": 30, "DD-r²SCAN": 32, "r²SCAN": 31}}}}, {"charge": 0, "net_spin_μB": 1, "structure_in_HSE06": {"point_group_within_0.04_Å": "1", "in_words": "One Hf has 6 O at 2.06 to 2.14 Å, and lies on a site of Y, which in the perfect crystal has 6 neighbours at a mean 2.28 Å.", "nearest_atoms_Å": ["Hf 0.00 0.00 0.00", "O 0.85 -1.34 -1.31", "O 1.31 1.38 -0.93", "O 1.39 -0.91 1.33", "O -1.40 0.92 -1.32", "O -0.93 1.32 1.40", "O -1.32 -1.40 0.92"]}, "elastic_dipole_eV": {"HSE06": [-4.3, -4.5, -4.8, 1.7, -0.1, 1.5], "DD-r²SCAN": [-4.7, -5.0, -5.3, 1.6, -0.1, 1.5], "r²SCAN": [-4.6, -4.9, -5.1, 1.6, -0.1, 1.5]}, "relaxation_volume_Å3": {"HSE06": -4.9, "DD-r²SCAN": -5.1, "r²SCAN": -5.3}, "slopes_of_the_formation_energy": {"meV_per_%_of_biaxial_strain": {"(0 0 1)": {"HSE06": 41, "DD-r²SCAN": 44, "r²SCAN": 44}, "(0 1 0)": {"HSE06": 46, "DD-r²SCAN": 50, "r²SCAN": 48}, "(1 0 0)": {"HSE06": 51, "DD-r²SCAN": 56, "r²SCAN": 54}}, "meV_per_%_of_strain_under_uniaxial_stress": {"[1 1 0]": {"HSE06": -2, "DD-r²SCAN": 0, "r²SCAN": 0}, "[1 -1 0]": {"HSE06": 35, "DD-r²SCAN": 36, "r²SCAN": 35}, "[1 0 -1]": {"HSE06": 18, "DD-r²SCAN": 19, "r²SCAN": 18}, "[1 0 1]": {"HSE06": 19, "DD-r²SCAN": 22, "r²SCAN": 21}, "[0 1 -1]": {"HSE06": 41, "DD-r²SCAN": 42, "r²SCAN": 41}, "[0 1 1]": {"HSE06": 0, "DD-r²SCAN": 3, "r²SCAN": 2}}}}, {"charge": -1, "net_spin_μB": 0, "structure_in_HSE06": {"point_group_within_0.1_Å": "1", "in_words": "One Hf has 5 O at 2.08 to 2.34 Å, and lies 0.41 Å from a site of Y, which in the perfect crystal has 6 neighbours at a mean 2.28 Å.", "nearest_atoms_Å": ["Hf 0.00 0.00 0.00", "O 1.47 -0.57 1.35", "O -0.82 1.35 1.36", "O -1.43 -1.07 -1.11", "O 1.35 -1.12 -1.33", "O -0.98 1.63 -1.36"]}, "Bader_charges_and_volumes_in_HSE06": "Hf +1.84 e and 17.3 Å³", "elastic_dipole_eV": {"HSE06": [-0.7, -0.1, 0.0, -1.0, 1.2, 3.4], "DD-r²SCAN": [-1.2, -0.7, -0.6, -0.9, 1.5, 3.2], "r²SCAN": [-1.3, -0.8, -0.7, -0.9, 1.4, 3.2]}, "relaxation_volume_Å3": {"HSE06": -0.3, "DD-r²SCAN": -0.9, "r²SCAN": -1.0}, "relaxation_volume_with_the_Fermi_level_at_the_conduction_band_Å3": {"HSE06": -4.9, "DD-r²SCAN": -5.6, "r²SCAN": -5.4}, "slopes_of_the_formation_energy": {"meV_per_%_of_biaxial_strain": {"(0 0 1)": {"HSE06": 8, "DD-r²SCAN": 14, "r²SCAN": 14}, "(0 1 0)": {"HSE06": 6, "DD-r²SCAN": 11, "r²SCAN": 13}, "(1 0 0)": {"HSE06": -7, "DD-r²SCAN": 1, "r²SCAN": 2}}, "meV_per_%_of_strain_under_uniaxial_stress": {"[1 1 0]": {"HSE06": -37, "DD-r²SCAN": -33, "r²SCAN": -32}, "[1 -1 0]": {"HSE06": 43, "DD-r²SCAN": 44, "r²SCAN": 43}, "[1 0 -1]": {"HSE06": 17, "DD-r²SCAN": 22, "r²SCAN": 22}, "[1 0 1]": {"HSE06": -12, "DD-r²SCAN": -13, "r²SCAN": -11}, "[0 1 -1]": {"HSE06": -15, "DD-r²SCAN": -10, "r²SCAN": -10}, "[0 1 1]": {"HSE06": 9, "DD-r²SCAN": 11, "r²SCAN": 12}}}}], "levels": [{"transition": "(+1/0)", "notes": ["These charges' lowest forms are different centres, on unlike sites. So this level and its shifts hold only if the defect can move from one to the other."], "above_the_valence_band_eV": {"HSE06": 5.2, "DD-r²SCAN": 5.95, "r²SCAN": 4.39}, "growth_of_its_distance_from_the_valence_band_meV_per_GPa": {"HSE06": 19, "DD-r²SCAN": 18, "r²SCAN": 18}, "growth_of_its_distance_from_the_conduction_band_meV_per_GPa": {"HSE06": 10, "DD-r²SCAN": 11, "r²SCAN": 9}}, {"transition": "(0/-1)", "notes": ["These charges' lowest forms are different centres, on unlike sites. So this level and its shifts hold only if the defect can move from one to the other.", "In r²SCAN it lies outside the gap."], "above_the_valence_band_eV": {"HSE06": 5.48, "DD-r²SCAN": 6.37, "r²SCAN": 4.75}, "growth_of_its_distance_from_the_valence_band_meV_per_GPa": {"HSE06": 29, "DD-r²SCAN": 26, "r²SCAN": 26}, "growth_of_its_distance_from_the_conduction_band_meV_per_GPa": {"HSE06": 0, "DD-r²SCAN": 3, "r²SCAN": 1}}], "agreement_of_the_methods": "Each of the defect's volumes and slopes has 3 methods. Of the 30 that aren't close to zero, they agree on every sign, and their range is a median 8% of the largest size. They agree on the order of the charges' volumes.", "series_in_HSE06": {"hydrostatic_pressure": {"volume_change_%": [-1.5, 0.0, 1.5], "pressure_GPa": [2.31, 0.0, -2.16], "band_gap_eV": [5.75, 5.685, 5.621], "charge_+1": {"change_in_formation_energy_meV": [-110, 0, 107], "the_same_at_the_conduction_band_meV": [-45, 0, 43], "mean_distance_from_Hf_to_its_6_nearest_O_Å": [2.12, 2.128, 2.135]}, "charge_0": {"change_in_formation_energy_meV": [-70, 0, 66], "mean_distance_from_Hf_to_its_6_nearest_O_Å": [2.109, 2.117, 2.125]}, "charge_-1": {"change_in_formation_energy_meV": [-10, 0, -2], "mean_distance_from_Hf_to_its_4_nearest_O_Å": [2.115, 2.117, 2.12]}, "(+1/0)_between_different_centres_above_the_valence_band_eV": [5.244, 5.204, 5.163], "(0/-1)_between_different_centres_above_the_valence_band_eV": [5.544, 5.485, 5.416]}, "biaxial_strain_on_(0 0 1)_unless_another_is_named": {"strain_%": [-2.0, -1.0, 0.0, 1.0, 2.0], "stress_GPa": [-4.82, -2.34, 0.0, 2.22, 4.31], "volume_change_per_unit_strain": 1.02, "band_gap_eV": [5.732, 5.714, 5.685, 5.617, 5.537], "rise_of_the_valence_top_beyond_its_mean_slope_meV": [33, 13, 0, 23, 56], "charge_+1": {"plane": ["(0 1 0)", "(0 1 0)", null, "(0 0 1)", "(0 0 1)"], "change_in_formation_energy_meV": [-122, -64, 0, 93, 196], "the_same_at_the_conduction_band_meV": [-75, -36, 0, 24, 47], "mean_distance_from_Hf_to_its_6_nearest_O_Å": [2.118, 2.123, 2.128, 2.133, 2.139]}, "charge_0": {"plane": ["(1 0 0)", "(1 0 0)", null, "(0 0 1)", "(0 0 1)"], "change_in_formation_energy_meV": [-91, -48, 0, 44, 92], "mean_distance_from_Hf_to_its_6_nearest_O_Å": [2.106, 2.111, 2.117, 2.122, 2.127]}, "charge_-1": {"plane": ["(0 0 1)", "(0 0 1)", null, "(1 0 0)", "(1 0 0)"], "change_in_formation_energy_meV": [-42, -20, 0, -33, -82], "mean_distance_from_Hf_to_its_4_nearest_O_Å": [2.113, 2.115, 2.117, 2.116, 2.117]}, "(+1/0)_between_different_centres_above_the_valence_band_eV": [5.235, 5.22, 5.204, 5.155, 5.1], "(0/-1)_between_different_centres_above_the_valence_band_eV": [5.533, 5.513, 5.485, 5.408, 5.311]}, "uniaxial_stress_along_[1 1 0]_unless_another_is_named": {"strain_%": [-1.0, 0.0, 1.0], "stress_GPa": [-1.86, 0.0, 1.8], "volume_change_per_unit_strain": 0.41, "band_gap_eV": [5.696, 5.685, 5.658], "rise_of_the_valence_top_beyond_its_mean_slope_meV": [5, 0, 8], "charge_+1": {"direction": ["[1 1 0]", null, "[1 -1 0]"], "change_in_formation_energy_meV": [-38, 0, 21], "the_same_at_the_conduction_band_meV": [-27, 0, -7], "mean_distance_from_Hf_to_its_6_nearest_O_Å": [2.125, 2.128, 2.129]}, "charge_0": {"direction": ["[0 1 -1]", null, "[1 1 0]"], "change_in_formation_energy_meV": [-40, 0, -2], "mean_distance_from_Hf_to_its_6_nearest_O_Å": [2.115, 2.117, 2.119]}, "charge_-1": {"direction": ["[1 -1 0]", null, "[1 1 0]"], "change_in_formation_energy_meV": [-49, 0, -46], "mean_distance_from_Hf_to_its_4_nearest_O_Å": [2.113, 2.117, 2.115]}, "(+1/0)_between_different_centres_above_the_valence_band_eV": [5.201, 5.204, 5.181], "(0/-1)_between_different_centres_above_the_valence_band_eV": [5.476, 5.485, 5.44]}}, "run_times": ["HSE06 relaxation and search for lower states of the perfect supercell, in the DFT code (160 atoms): 39 s on one H200.", "HSE06 relaxation and search for lower states, in the DFT code, 3 runs (160 atoms): 50 to 64 s each on one H100.", "HSE06 relaxations and searches for lower states under strain of the perfect supercell, in the DFT code, 5 runs (160 atoms): 63 to 134 s each on one H200.", "HSE06 relaxations and searches for lower states under strain of the perfect supercell, in the DFT code, 2 runs (160 atoms): 76 to 123 s each on one H100.", "HSE06 relaxations and searches for lower states under strain, in the DFT code, 3 runs (160 atoms): 244 to 348 s each on one H100.", "DD-r²SCAN relaxation and search for lower states of the perfect supercell, in the DFT code (160 atoms): 51 s on one H200.", "DD-r²SCAN relaxation and search for lower states, in the DFT code, 3 runs (160 atoms): 59 to 97 s each on one H100.", "r²SCAN relaxation and search for lower states of the perfect supercell, in the DFT code (160 atoms): 117 s on 16 vCPUs (AMD EPYC).", "r²SCAN relaxation and search for lower states, in the DFT code, 3 runs (160 atoms): 159 to 436 s each on 16 vCPUs (AMD EPYC)."]}